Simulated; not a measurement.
{"material": "P2₁ HfZrO₄(001) [ferroelectric hafnia (100)] on C2/c LuNbO₄(010)", "family": "junctions of semiconductors and insulators", "design": {"substrate": "LuNbO4", "film": "HfZrO4 P2_1", "fit": 1}, "method": "One abrupt interface between two stoichiometric slabs in vacuum, at 0 K, with the film strained to the substrate. Indices are on the axes of each space group's standard setting. Each crystal was relaxed beforehand in r²SCAN+rVV10 in VASP. The learned potential PET-MAD ranked its faces and endings, and with D3 chose the arrangement, and but for magnetic metals and some other magnets set the film's thinning and inner displacements and each slab's far face, which DFT holds as they are. r²SCAN+rVV10 in our DFT code (PAW, 480 eV, dipole correction) relaxed up to 6 Å on each side of the interface, and the same atoms of each slab alone, for up to three pairs of endings. The values are those of the pair with the highest work of separation less the cost of its two cuts, which is the potential's less what the bare slabs gain in DFT. Band edges are those of the unstrained bulk crystals in HSE06, plus any spin–orbit shift from r²SCAN in VASP, lined up by the atoms' potentials in each slab's middle, and followed to the interface along any field there.", "check_against_measurements": {"summary": "The valence offsets were compared with published measurements on 103 pairs, whatever face was measured, and the conduction offsets on 40, many of them derived from measured gaps. They were 0.91 and 0.93 eV off (root mean square). Half of the valence offsets were within 0.38 eV, but 19 missed by over 1 eV, and the worst by 3.9 eV. Sorted afterwards, those with a face that is said to be made neutral by a partly filled plane, or with a warning of a field, did no better than predicting no change, and those with a gap of over 6 eV were about 1.2 eV off. The work and the dipole are unchecked. About a fifth of the library was added after this comparison: most of its magnets, ordered alloys and semimetals, every crystal of over 24 atoms, and those with Pr, Nd or a noble gas.", "properties": {"valence offset": {"bar": "missed, with a mean error in a change of 0.92 eV, against a bar of 0.35 and 1.76 for predicting no change", "least_change_taken_as_resolved": "0.95 eV"}, "conduction offset": {"bar": "missed, with a mean error in a change of 0.70 eV, against a bar of 0.35 and 1.42 for predicting no change", "least_change_taken_as_resolved": "0.95 eV"}}}, "known_limit": "Where our DFT code holds a lanthanide's 4f shell in the core, it uses pslibrary's PAW files with an added f projector. That projector was set by agreement with VASP, so a repeat in VASP isn't wholly independent.", "warnings": ["Under this face, HfZrO₄'s ordered cell has planes with unlike shares of Hf and Zr, where a random alloy's are alike. So its bare levels and the values belong to this ordering and ending, and needn't be the alloy's.", "The 4f electrons of Lu are held in the core, as for a trivalent atom, by pslibrary's PAW files with an added f projector that was set by agreement with VASP.", "HfZrO₄ is a small ordered cell, which stands for a crystal whose mixed atoms are usually disordered. Its gap and band edges may differ from a random one's by a few tenths of an eV.", "Nothing tests how far the two crystals would react in time, or whether this interface could be grown. Other faces, endings or oxygen contents can give very different values."], "caution": "Some of these results are doubtful; see the notes after them.", "substrate": {"formula": "LuNbO4", "space_group": "C2/c", "lattice_lengths_A": [6.954, 10.71, 5.019], "face": "(010)", "cells_in_the_ending": 1, "outer_planes_before_relaxing": "O₂, LuNb at 1.0 Å, O₂ at 1.9 Å, O₂ at 2.6 Å", "on_the_relaxed_bare_face": "each element's outermost atom lies at a depth of 0.0 Å for O, 1.0 Å for Lu and 1.0 Å for Nb", "hse06_gap_eV": 5.2, "r2scan_rvv10_gap_without_spin_orbit_coupling_eV": 4.1, "spin_orbit_coupling_included": true, "bare_ionisation_energy_eV": 8.66, "bare_electron_affinity_eV": 3.46}, "film": {"formula": "HfZrO4", "space_group": "P2_1", "lattice_lengths_A": [5.039, 5.06, 5.247], "face": "(001)", "cells_in_the_ending": 1, "outer_planes_before_relaxing": "O, O at 0.5 Å, Zr at 1.1 Å, Zr at 1.4 Å (the cut goes through a plane of O₂, and leaves it partly filled, with O)", "on_the_relaxed_bare_face": "each element's outermost atom lies at a depth of 0.0 Å for O, 1.0 Å for Zr and 3.5 Å for Hf", "note": "The lattice lengths are the unstrained crystal's, and the bare levels the strained film's.", "hse06_gap_eV": 5.72, "r2scan_rvv10_gap_without_spin_orbit_coupling_eV": 4.6, "spin_orbit_coupling_included": true, "bare_ionisation_energy_eV": 8.74, "bare_electron_affinity_eV": 3.02}, "fit": "1 cell of HfZrO₄(001) on 1 of LuNbO₄(010), with [100] along [001], in 25.9 Å² and 96 atoms; the film is strained by +4.3% and −2.8% in the plane and −0.1% along its normal", "values": {"valence_offset_eV": 0.16, "conduction_offset_eV": 0.68, "work_of_separation_J_per_m2": 2.35, "shortest_distance_across_A": 2.25, "interface_dipole_eV": 0.23, "alignment": "staggered (type II), with the lower conduction edge in LuNbO₄ and the higher valence edge in HfZrO₄"}, "standard_errors": {}, "definitions": {"valence_offset_eV": "The film's valence edge less the substrate's.", "conduction_offset_eV": "The film's conduction edge less the substrate's.", "work_of_separation_J_per_m2": "The energy to part the interface into two relaxed slabs, with the film still strained.", "shortest_distance_across_A": "The shortest distance between an atom of the substrate and one of the film.", "interface_dipole_eV": "How far joining raises the film's levels against the substrate's, from where a common vacuum level puts them."}, "search": ["the learned potential PET-MAD, with D3's dispersion, relaxed 32 placings of 2 pairs of endings, and has a work of separation of 2.27 J/m² for this one", "LuNbO₄ ends, before relaxing and in one cell of its face, in O₂, LuNb at 1.0 Å, O₂ at 1.9 Å, O₂ at 2.6 Å", "HfZrO₄ ends, before relaxing and in one cell of its face, in O, O at 0.5 Å, Zr at 1.1 Å, Zr at 1.4 Å (the cut goes through a plane of O₂, and leaves it partly filled, with O)", "HfZrO₄'s indices are on its ordered cell's axes, and its (001) is the (100) face of its parent ferroelectric hafnia", "HfZrO₄ is chiral, and the search may have laid it in either hand"], "other_endings": ["in the same DFT with HfZrO₄ ending in O, O at 0.5 Å, Hf at 1.0 Å, Hf at 1.4 Å (the cut goes through a plane of O₂, and leaves it partly filled, with O), which ranks 1.05 J/m² behind: valence offset +0.03 eV, conduction offset +0.54 eV, dipole −0.37 eV and work of separation 2.04 J/m², with a bare ionisation energy of 8.26 eV for HfZrO₄ and Hf–O nearest across (its joined cell's furthest atom, of O, moved 0.78 Å; less sure, for the start of a reaction or of mixing)"], "bonding": "shortest distance across 2.25 Å (Zr–O, the film's atom first); contacts within 1.17 times their covalent radii and 0.7 Å of both atoms' shortest: Zr–O 11.6 per nm² at 2.25–2.46 Å, O–Lu 7.7 per nm² at 2.26–2.28 Å, O–Nb 3.9 per nm² at 2.63 Å", "structure": {"cell_A": [[5.019, 0.0, 0.0], [0.346, 5.151, 0.0], [0.0, 0.0, 56.0]], "symbols": "O O Lu Nb O O O O Nb Lu O O O O Lu Nb O O O O Nb Lu O O O O Lu Nb O O O O Nb Lu O O O O Lu Nb O O O O Nb Lu O O O O Hf Hf O O O O Zr Zr O O O O Hf Hf O O O O Zr Zr O O O O Hf Hf O O O O Zr Zr O O O O Hf Hf O O O O Zr Zr O O", "substrate_atoms": 48, "positions_from_the_learned_potential_A": [[5.15, 4.06, 7.09], [2.73, 1.11, 7.09], [1.42, 2.58, 8.09], [3.76, 0.01, 8.12], [2.89, 3.91, 8.96], [4.99, 1.25, 8.97], [2.43, 1.31, 9.76], [0.43, 3.85, 9.77], [1.26, 0.0, 10.54], [3.94, 2.58, 10.78], [5.07, 0.86, 11.66], [2.81, 4.29, 11.65], [2.64, 1.71, 12.5], [5.24, 3.44, 12.5], [3.76, -0.0, 13.41], [1.43, 2.58, 13.61], [0.28, 1.28, 14.44], [2.57, 3.87, 14.44], [5.08, 3.87, 15.12], [2.79, 1.28, 15.12], [3.94, 2.58, 15.96], [1.25, -0.0, 16.16], [2.73, 3.44, 17.07], [0.13, 1.71, 17.07], [0.3, 4.28, 17.85], [2.55, 0.87, 17.85], [1.43, 2.58, 18.76], [3.76, -0.0, 18.96], [2.96, 3.86, 19.8], [4.91, 1.29, 19.8], [2.4, 1.29, 20.48], [0.45, 3.86, 20.48], [1.25, 0.0, 21.32], [3.94, 2.58, 21.51], [5.06, 0.87, 22.42], [2.81, 4.28, 22.42], [2.63, 1.72, 23.24], [5.25, 3.43, 23.22], [3.76, 0.0, 24.14], [1.42, 2.58, 24.36], [0.27, 1.3, 25.24], [2.55, 3.89, 25.15], [5.07, 3.82, 25.8], [2.78, 1.31, 25.87], [3.95, 2.57, 26.71], [1.55, 5.14, 26.91], [2.63, 3.39, 27.71], [4.85, 1.47, 27.96], [0.1, 1.4, 48.91], [2.75, 3.89, 48.77], [1.22, 0.12, 47.92], [3.95, 2.63, 47.81], [2.71, 1.17, 47.11], [0.31, 3.96, 46.93], [0.15, 1.39, 46.32], [2.91, 3.65, 46.04], [3.83, 0.09, 45.42], [1.39, 2.62, 45.16], [2.23, 0.85, 44.49], [5.1, 3.92, 44.11], [4.9, 1.34, 43.79], [2.4, 3.38, 43.35], [1.18, 0.06, 42.79], [4.05, 2.66, 42.45], [2.88, 0.84, 41.94], [0.45, 3.93, 41.44], [0.27, 1.36, 41.23], [3.08, 3.4, 40.71], [3.86, 0.1, 40.19], [1.36, 2.65, 39.86], [2.2, 0.79, 39.28], [5.08, 3.94, 38.78], [4.89, 1.36, 38.6], [2.4, 3.38, 38.11], [1.18, 0.06, 37.55], [4.05, 2.66, 37.21], [2.88, 0.84, 36.7], [0.45, 3.93, 36.2], [0.27, 1.36, 35.99], [3.08, 3.4, 35.48], [3.87, 0.1, 34.95], [1.37, 2.65, 34.62], [2.2, 0.79, 34.05], [5.08, 3.93, 33.57], [4.9, 1.35, 33.33], [2.42, 3.42, 32.89], [1.18, 0.06, 32.29], [4.03, 2.67, 31.98], [2.8, 0.95, 31.4], [0.41, 3.92, 31.02], [0.21, 1.35, 30.66], [3.03, 3.51, 30.27], [3.83, 0.08, 29.67], [1.39, 2.64, 29.43], [2.26, 0.88, 28.69], [5.27, 4.01, 28.42]], "relaxed_positions_A": [[5.15, 4.06, 7.09], [2.73, 1.11, 7.09], [1.42, 2.58, 8.09], [3.76, 0.01, 8.12], [2.89, 3.91, 8.96], [4.99, 1.25, 8.97], [2.43, 1.31, 9.76], [0.43, 3.85, 9.77], [1.26, 0.0, 10.54], [3.94, 2.58, 10.78], [5.07, 0.86, 11.66], [2.81, 4.29, 11.65], [2.64, 1.71, 12.5], [5.24, 3.44, 12.5], [3.76, 0.0, 13.41], [1.43, 2.58, 13.61], [0.28, 1.28, 14.44], [2.57, 3.87, 14.44], [5.08, 3.87, 15.12], [2.79, 1.28, 15.12], [3.94, 2.58, 15.96], [1.25, 0.0, 16.16], [2.73, 3.44, 17.07], [0.13, 1.71, 17.07], [0.3, 4.28, 17.85], [2.55, 0.87, 17.85], [1.43, 2.58, 18.76], [3.76, 0.0, 18.96], [2.96, 3.86, 19.8], [4.91, 1.29, 19.8], [2.4, 1.29, 20.48], [0.45, 3.86, 20.48], [1.25, 0.0, 21.32], [3.94, 2.58, 21.51], [5.06, 0.87, 22.42], [2.81, 4.28, 22.42], [2.64, 1.71, 23.21], [5.23, 3.44, 23.19], [3.76, 0.0, 24.12], [1.42, 2.58, 24.31], [0.27, 1.3, 25.2], [2.54, 3.89, 25.11], [5.06, 3.84, 25.79], [2.78, 1.29, 25.84], [3.94, 2.56, 26.67], [1.55, 5.14, 26.87], [2.65, 3.41, 27.68], [4.88, 1.48, 27.91], [0.1, 1.4, 48.87], [2.75, 3.89, 48.73], [1.22, 0.11, 47.88], [3.95, 2.63, 47.77], [2.72, 1.17, 47.07], [0.32, 3.96, 46.89], [0.15, 1.38, 46.29], [2.91, 3.64, 46.01], [3.84, 0.09, 45.38], [1.39, 2.61, 45.12], [2.23, 0.85, 44.46], [5.1, 3.91, 44.08], [4.9, 1.33, 43.75], [2.4, 3.37, 43.31], [1.18, 0.05, 42.75], [4.05, 2.66, 42.41], [2.88, 0.83, 41.9], [0.45, 3.93, 41.4], [0.28, 1.35, 41.19], [3.08, 3.39, 40.68], [3.87, 0.1, 40.15], [1.37, 2.64, 39.82], [2.2, 0.79, 39.25], [5.08, 3.93, 38.74], [4.9, 1.35, 38.57], [2.4, 3.37, 38.07], [1.18, 0.05, 37.51], [4.05, 2.66, 37.17], [2.88, 0.83, 36.66], [0.45, 3.93, 36.16], [0.28, 1.35, 35.95], [3.08, 3.39, 35.44], [3.87, 0.1, 34.92], [1.37, 2.64, 34.58], [2.2, 0.79, 34.01], [5.08, 3.93, 33.53], [4.9, 1.35, 33.29], [2.41, 3.41, 32.86], [1.19, 0.06, 32.25], [4.04, 2.67, 31.94], [2.8, 0.95, 31.36], [0.42, 3.92, 30.99], [0.22, 1.35, 30.62], [3.04, 3.52, 30.24], [3.83, 0.07, 29.63], [1.4, 2.64, 29.39], [2.28, 0.89, 28.64], [5.29, 4.02, 28.39]], "largest_force_eV_per_A": 0.074}, "notes_on_the_results": {"warnings": ["HfZrO₄'s bare levels, and so the dipole, are those of its partly filled plane, and may be far from a real surface's. So may the line-up, where the crystals hardly bond."]}, "run_times": ["structure search with the learned potential PET-MAD and D3 (96 atoms): 243 s on 16 vCPUs (AMD EPYC).", "r²SCAN+rVV10 potentials and edges of a bulk crystal in our DFT code (12 atoms): 8 s on 16 vCPUs (AMD EPYC).", "HSE06 band edges of a bulk crystal in our DFT code (12 atoms): 42 s on 16 vCPUs (AMD EPYC).", "r²SCAN+rVV10 potentials and edges of a bulk crystal in our DFT code (12 atoms): 9 s on 16 vCPUs (AMD EPYC).", "HSE06 band edges of a bulk crystal in our DFT code (12 atoms): 15 s on 16 vCPUs (Intel Xeon).", "r²SCAN+rVV10 relaxation of a slab in our DFT code, 3 runs (48 to 96 atoms): 80 to 1,224 s each on 16 vCPUs (AMD EPYC, Intel Xeon).", "r²SCAN+rVV10 single point of a slab in our DFT code, 3 runs (48 to 96 atoms): 32 to 201 s each on 16 vCPUs (AMD EPYC).", "r²SCAN+rVV10 relaxation of a slab in our DFT code, 2 runs (48 atoms): 64 to 85 s each on 16 vCPUs (AMD EPYC).", "r²SCAN+rVV10 single point of a slab in our DFT code, 2 runs (48 atoms): 14 to 21 s each on 16 vCPUs (AMD EPYC)."]}